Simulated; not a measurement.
{"formula": "ZrW2O8", "space_group": "Pmn2_1", "property": "infrared spectrum", "method": {"name": "r²SCAN, from the harmonic vibrations at Γ and the Born charges", "program": "dft", "known_error": "In our tests of r²SCAN on 200 measured infrared and Raman lines of 41 crystals, half of the frequencies were within 1.6% and nine in ten within 7%, soft ones worst, but no intensity was compared with a measurement."}, "notes": ["By symmetry, the optical modes are 13A2, seen in Raman spectra alone; and 19A1 + 12B1 + 19B2, seen in both Raman and infrared spectra.", "Only a few kinds of bond are examined in naming a mode's motion, so it may also stretch others.", "The lines are at their harmonic, transverse frequencies. Stability away from Γ wasn't calculated. Intensities are areas, averaged over directions and for a mole of the formula as it's written. A relative one has the largest as 100, and is null where symmetry forbids the line. Brackets give the direction of the field that is absorbed. Only the main shares of the kinetic energy are given.", "The values leave out spin–orbit coupling.", "The remaining notes are on the crystal's structure and ground state.", "In a wide-gap oxide of Ti, V, Nb, Ta, Mo or W, the gap in r²SCAN is typically 0 to 15% below the measured edge of absorption, by our tests."], "structure": {"cell": {"a": 5.931, "b": 7.301, "c": 9.2}, "sites": [["Zr", "2a", 0, 0.2382, 0], ["W", "2a", 0, 0.0837, 0.4043], ["W", "2a", 0, 0.5363, 0.67], ["O", "2a", 0, 0.1288, 0.2139], ["O", "2a", 0, 0.2867, 0.5027], ["O", "2a", 0, 0.3404, 0.7933], ["O", "2a", 0, 0.7151, 0.7906], ["O", "4b", 0.2433, 0.4191, 0.0697], ["O", "4b", 0.2427, 0.9506, 0.4508]], "relaxed_in": "r²SCAN", "starting_structure": "a guess, made by putting other elements into another crystal's structure, and relaxing or resizing it with learned potentials"}, "values": {"infrared_active_lines": 50, "strongest_line_cm-1": 730, "its_intensity_km_per_mol": 2991, "total_intensity_km_per_mol": 14366, "highest_polar_longitudinal_frequency_cm-1": 1037, "lines": [{"frequency_cm-1": 22, "symmetry": "A2", "relative_intensity": null, "raman_active": true, "kinetic_energy": "W 59%, O 33%", "motion": "shifts WO₄ groups"}, {"frequency_cm-1": 48, "symmetry": "B1 (∥ a)", "relative_intensity": 0, "raman_active": true, "kinetic_energy": "O 67%, W 33%"}, {"frequency_cm-1": 57, "symmetry": "A2", "relative_intensity": null, "raman_active": true, "kinetic_energy": "O 48%, W 46%", "motion": "shifts WO₄ groups"}, {"frequency_cm-1": 60, "symmetry": "A1 (∥ c)", "relative_intensity": 0, "raman_active": true, "kinetic_energy": "W 68%, O 19%", "motion": "shifts WO₄ groups"}, {"frequency_cm-1": 72, "symmetry": "B2 (∥ b)", "relative_intensity": 0, "raman_active": true, "kinetic_energy": "W 68%, O 30%", "motion": "shifts WO₄ groups"}, {"frequency_cm-1": 73, "symmetry": "B2 (∥ b)", "relative_intensity": 0, "raman_active": true, "kinetic_energy": "O 46%, W 42%"}, {"frequency_cm-1": 76, "symmetry": "A1 (∥ c)", "relative_intensity": 0, "raman_active": true, "kinetic_energy": "W 62%, O 34%", "motion": "shifts WO₄ groups"}, {"frequency_cm-1": 77, "symmetry": "B1 (∥ a)", "relative_intensity": 0, "raman_active": true, "kinetic_energy": "O 78%, W 21%", "motion": "turns WO₄ groups"}, {"frequency_cm-1": 95, "symmetry": "A1 (∥ c)", "relative_intensity": 0, "raman_active": true, "kinetic_energy": "O 50%, W 50%", "motion": "shifts WO₄ groups"}, {"frequency_cm-1": 98, "symmetry": "A2", "relative_intensity": null, "raman_active": true, "kinetic_energy": "O 94%", "motion": "turns WO₄ groups"}, {"frequency_cm-1": 104, "symmetry": "B2 (∥ b)", "relative_intensity": 0, "raman_active": true, "kinetic_energy": "W 73%, O 27%", "motion": "shifts WO₄ groups"}, {"frequency_cm-1": 115, "symmetry": "B1 (∥ a)", "relative_intensity": 0, "raman_active": true, "kinetic_energy": "O 98%", "motion": "turns WO₄ groups"}, {"frequency_cm-1": 139, "symmetry": "B2 (∥ b)", "relative_intensity": 0, "raman_active": true, "kinetic_energy": "O 86%", "motion": "turns WO₄ groups"}, {"frequency_cm-1": 145, "symmetry": "B1 (∥ a)", "relative_intensity": 2, "raman_active": true, "kinetic_energy": "O 92%", "motion": "turns WO₄ groups"}, {"frequency_cm-1": 161, "symmetry": "A1 (∥ c)", "relative_intensity": 0, "raman_active": true, "kinetic_energy": "O 80%", "motion": "turns WO₄ groups"}, {"frequency_cm-1": 164, "symmetry": "A2", "relative_intensity": null, "raman_active": true, "kinetic_energy": "O 93%", "motion": "turns WO₄ groups"}, {"frequency_cm-1": 179, "symmetry": "A2", "relative_intensity": null, "raman_active": true, "kinetic_energy": "O 89%", "motion": "turns WO₄ groups"}, {"frequency_cm-1": 186, "symmetry": "A1 (∥ c)", "relative_intensity": 6, "raman_active": true, "kinetic_energy": "W 37%, O 33%, Zr 30%"}, {"frequency_cm-1": 187, "symmetry": "A2", "relative_intensity": null, "raman_active": true, "kinetic_energy": "O 72%, W 17%", "motion": "turns WO₄ groups"}, {"frequency_cm-1": 200, "symmetry": "B1 (∥ a)", "relative_intensity": 8, "raman_active": true, "kinetic_energy": "O 65%, Zr 22%"}, {"frequency_cm-1": 201, "symmetry": "B2 (∥ b)", "relative_intensity": 7, "raman_active": true, "kinetic_energy": "Zr 39%, W 35%, O 26%"}, {"frequency_cm-1": 218, "symmetry": "B2 (∥ b)", "relative_intensity": 0, "raman_active": true, "kinetic_energy": "Zr 61%, O 36%"}, {"frequency_cm-1": 224, "symmetry": "A2", "relative_intensity": null, "raman_active": true, "kinetic_energy": "Zr 51%, O 46%"}, {"frequency_cm-1": 228, "symmetry": "A1 (∥ c)", "relative_intensity": 0, "raman_active": true, "kinetic_energy": "Zr 62%, O 31%"}, {"frequency_cm-1": 246, "symmetry": "B1 (∥ a)", "relative_intensity": 19, "raman_active": true, "kinetic_energy": "O 53%, Zr 44%"}, {"frequency_cm-1": 270, "symmetry": "A1 (∥ c)", "relative_intensity": 13, "raman_active": true, "kinetic_energy": "O 78%, Zr 18%", "motion": "bends WO₄ groups"}, {"frequency_cm-1": 277, "symmetry": "A2", "relative_intensity": null, "raman_active": true, "kinetic_energy": "O 87%", "motion": "bends WO₄ groups"}, {"frequency_cm-1": 285, "symmetry": "B2 (∥ b)", "relative_intensity": 3, "raman_active": true, "kinetic_energy": "O 51%, Zr 27%, W 22%"}, {"frequency_cm-1": 287, "symmetry": "A1 (∥ c)", "relative_intensity": 4, "raman_active": true, "kinetic_energy": "O 63%, W 19%, Zr 18%"}, {"frequency_cm-1": 289, "symmetry": "B1 (∥ a)", "relative_intensity": 3, "raman_active": true, "kinetic_energy": "O 81%, W 19%", "motion": "bends WO₄ groups"}, {"frequency_cm-1": 293, "symmetry": "B2 (∥ b)", "relative_intensity": 0, "raman_active": true, "kinetic_energy": "O 77%, W 16%", "motion": "bends WO₄ groups"}, {"frequency_cm-1": 299, "symmetry": "A2", "relative_intensity": null, "raman_active": true, "kinetic_energy": "O 85%", "motion": "bends WO₄ groups"}, {"frequency_cm-1": 307, "symmetry": "B1 (∥ a)", "relative_intensity": 0, "raman_active": true, "kinetic_energy": "O 80%, W 17%", "motion": "bends WO₄ groups"}, {"frequency_cm-1": 309, "symmetry": "A1 (∥ c)", "relative_intensity": 0, "raman_active": true, "kinetic_energy": "O 79%, W 17%", "motion": "bends WO₄ groups"}, {"frequency_cm-1": 316, "symmetry": "B2 (∥ b)", "relative_intensity": 0, "raman_active": true, "kinetic_energy": "O 83%", "motion": "bends WO₄ groups"}, {"frequency_cm-1": 322, "symmetry": "B2 (∥ b)", "relative_intensity": 8, "raman_active": true, "kinetic_energy": "O 86%", "motion": "bends WO₄ groups"}, {"frequency_cm-1": 322, "symmetry": "A1 (∥ c)", "relative_intensity": 0, "raman_active": true, "kinetic_energy": "O 84%", "motion": "bends WO₄ groups"}, {"frequency_cm-1": 337, "symmetry": "A1 (∥ c)", "relative_intensity": 2, "raman_active": true, "kinetic_energy": "O 87%", "motion": "bends WO₄ groups"}, {"frequency_cm-1": 337, "symmetry": "B1 (∥ a)", "relative_intensity": 0, "raman_active": true, "kinetic_energy": "O 90%", "motion": "bends WO₄ groups"}, {"frequency_cm-1": 337, "symmetry": "A2", "relative_intensity": null, "raman_active": true, "kinetic_energy": "O 80%", "motion": "bends WO₄ groups"}, {"frequency_cm-1": 346, "symmetry": "B2 (∥ b)", "relative_intensity": 2, "raman_active": true, "kinetic_energy": "O 94%", "motion": "bends WO₄ groups"}, {"frequency_cm-1": 379, "symmetry": "B2 (∥ b)", "relative_intensity": 12, "raman_active": true, "kinetic_energy": "O 89%", "motion": "bends WO₄ groups"}, {"frequency_cm-1": 381, "symmetry": "A1 (∥ c)", "relative_intensity": 6, "raman_active": true, "kinetic_energy": "O 88%", "motion": "bends WO₄ groups"}, {"frequency_cm-1": 390, "symmetry": "A2", "relative_intensity": null, "raman_active": true, "kinetic_energy": "O 94%", "motion": "bends WO₄ groups"}, {"frequency_cm-1": 397, "symmetry": "B1 (∥ a)", "relative_intensity": 5, "raman_active": true, "kinetic_energy": "O 95%", "motion": "bends WO₄ groups"}, {"frequency_cm-1": 400, "symmetry": "B2 (∥ b)", "relative_intensity": 0, "raman_active": true, "kinetic_energy": "O 88%", "motion": "bends WO₄ groups"}, {"frequency_cm-1": 400, "symmetry": "A1 (∥ c)", "relative_intensity": 5, "raman_active": true, "kinetic_energy": "O 95%", "motion": "bends WO₄ groups"}, {"frequency_cm-1": 727, "symmetry": "A1 (∥ c)", "relative_intensity": 72, "raman_active": true, "kinetic_energy": "O 90%", "motion": "stretches W–O antisymmetrically"}, {"frequency_cm-1": 730, "symmetry": "B1 (∥ a)", "relative_intensity": 100, "raman_active": true, "kinetic_energy": "O 89%", "motion": "stretches W–O antisymmetrically"}, {"frequency_cm-1": 736, "symmetry": "A2", "relative_intensity": null, "raman_active": true, "kinetic_energy": "O 89%", "motion": "stretches W–O antisymmetrically"}, {"frequency_cm-1": 753, "symmetry": "B2 (∥ b)", "relative_intensity": 68, "raman_active": true, "kinetic_energy": "O 89%", "motion": "stretches W–O antisymmetrically"}, {"frequency_cm-1": 792, "symmetry": "A2", "relative_intensity": null, "raman_active": true, "kinetic_energy": "O 90%", "motion": "stretches W–O antisymmetrically"}, {"frequency_cm-1": 795, "symmetry": "B1 (∥ a)", "relative_intensity": 42, "raman_active": true, "kinetic_energy": "O 90%", "motion": "stretches W–O antisymmetrically"}, {"frequency_cm-1": 799, "symmetry": "A1 (∥ c)", "relative_intensity": 34, "raman_active": true, "kinetic_energy": "O 89%", "motion": "stretches W–O antisymmetrically"}, {"frequency_cm-1": 860, "symmetry": "A1 (∥ c)", "relative_intensity": 4, "raman_active": true, "kinetic_energy": "O 92%", "motion": "stretches W–O"}, {"frequency_cm-1": 871, "symmetry": "B2 (∥ b)", "relative_intensity": 27, "raman_active": true, "kinetic_energy": "O 91%", "motion": "stretches W–O"}, {"frequency_cm-1": 902, "symmetry": "B2 (∥ b)", "relative_intensity": 10, "raman_active": true, "kinetic_energy": "O 92%", "motion": "stretches W–O antisymmetrically"}, {"frequency_cm-1": 935, "symmetry": "A1 (∥ c)", "relative_intensity": 11, "raman_active": true, "kinetic_energy": "O 92%", "motion": "stretches W–O antisymmetrically"}, {"frequency_cm-1": 999, "symmetry": "B2 (∥ b)", "relative_intensity": 2, "raman_active": true, "kinetic_energy": "O 93%", "motion": "stretches W–O antisymmetrically"}, {"frequency_cm-1": 1019, "symmetry": "B2 (∥ b)", "relative_intensity": 0, "raman_active": true, "kinetic_energy": "O 97%", "motion": "stretches W–O"}, {"frequency_cm-1": 1027, "symmetry": "A1 (∥ c)", "relative_intensity": 0, "raman_active": true, "kinetic_energy": "O 97%", "motion": "stretches W–O"}, {"frequency_cm-1": 1031, "symmetry": "B2 (∥ b)", "relative_intensity": 0, "raman_active": true, "kinetic_energy": "O 98%", "motion": "stretches W–O"}, {"frequency_cm-1": 1037, "symmetry": "A1 (∥ c)", "relative_intensity": 0, "raman_active": true, "kinetic_energy": "O 99%", "motion": "stretches W–O symmetrically"}]}, "ground_state": {"method": "r²SCAN", "program": "dft", "energy_above_hull_meV_per_atom": 46, "magnetic_order": "none"}, "notes_on_the_results": {"notes": ["The Born charges, as means over directions and each element's atoms, are 7.01 for Zr, 4.84 for W and −2.09 for O. A line's dipole needn't follow from the mean Born charges, since their principal values run from 3.86 to 5.55 for W and from −5.69 to −0.57 for O."]}, "run_times": {"this_property": ["r²SCAN DFPT Γ-point phonons, permittivity and Born charges with their ground state (22 atoms, 24 k-points, further k-points of its own for the field's response): 2.2 min on 16 vCPUs (Intel Xeon)."]}}